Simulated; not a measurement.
{"series": "Adsorption of ethyl compounds, EtX, on Si(111), with one Cl on each top Si atom", "what_changes": "the head group X", "about": "These values are gathered from the members' own records, and the series may have further members that aren't given here. A pair of members is compared in the methods that have both. The methods disagree on it if two put it in opposite orders, each by more than any stated margin, and it's otherwise too close to tell if one is within that margin. Signs are counted likewise. A percentage is null where the mean size is within the margin. Agreement between methods doesn't show that they're right.", "quantities": [{"quantity": "adsorption energy, in eV", "methods_and_checks": ["Plane-wave PAW DFT, with one adsorbate in a periodic slab's cell. A learned potential proposed the poses, r²SCAN+rVV10 relaxed the best, and the other functionals took its lowest structure, which they relaxed again on metals and left as it was elsewhere, so another form may be lower in them. Each value is for the lowest structure found in which the adsorbate stays whole, counted from the clean slab and the free adsorbate, and is negative for binding. A member that reacted in every start, or in effect in its lowest structure, is missing. Reactions weren't searched for and no barrier was calculated, so a member with no remark on a lower product may be only metastable too. Members can also differ in their cell, as each one's coverage shows, and unlike surfaces in their slab's thickness and in how fully they're ended."], "members": [{"member": "C2H6", "note": "0.9 per nm²; no bond to the surface; its class is unchecked against measurements", "r²SCAN+rVV10": -0.16, "rev-vdW-DF2": -0.15, "RPBE-D3": -0.17, "HSE06-D3": -0.18, "ωB97M-V": -0.19}, {"member": "EtOH", "note": "0.9 per nm²; no bond to the surface; its class is unchecked against measurements", "r²SCAN+rVV10": -0.24, "rev-vdW-DF2": -0.22, "RPBE-D3": -0.23, "HSE06-D3": -0.24, "ωB97M-V": -0.25}, {"member": "EtSH", "note": "0.9 per nm²; no bond to the surface; its class is unchecked against measurements", "r²SCAN+rVV10": -0.26, "rev-vdW-DF2": -0.25, "RPBE-D3": -0.26, "HSE06-D3": -0.29, "ωB97M-V": -0.28}], "agreement": {"margin": 0.05, "all methods": {"on_each_member's_sign": {"agree": 3, "disagree": 0}, "on_each_pair's_order": {"agree": 2, "disagree": 0, "too_close_to_tell": 1}}, "rev-vdW-DF2 against r²SCAN+rVV10": {"on_each_member's_sign": {"agree": 3, "disagree": 0}, "on_each_pair's_order": {"agree": 2, "disagree": 0, "too_close_to_tell": 1}, "mean_difference": 0.0133, "mean_absolute_difference_as_percent_of_the_mean_size": 6.1, "mean_absolute_difference_in_changes_between_members_as_percent_of_their_mean_size": 10.0}, "RPBE-D3 against r²SCAN+rVV10": {"on_each_member's_sign": {"agree": 3, "disagree": 0}, "on_each_pair's_order": {"agree": 2, "disagree": 0, "too_close_to_tell": 1}, "mean_difference": 0.0, "mean_absolute_difference_as_percent_of_the_mean_size": 3.0, "mean_absolute_difference_in_changes_between_members_as_percent_of_their_mean_size": 20.0}, "HSE06-D3 against r²SCAN+rVV10": {"on_each_member's_sign": {"agree": 3, "disagree": 0}, "on_each_pair's_order": {"agree": 2, "disagree": 0, "too_close_to_tell": 1}, "mean_difference": -0.0167, "mean_absolute_difference_as_percent_of_the_mean_size": 7.6, "mean_absolute_difference_in_changes_between_members_as_percent_of_their_mean_size": 30.0}, "ωB97M-V against r²SCAN+rVV10": {"on_each_member's_sign": {"agree": 3, "disagree": 0}, "on_each_pair's_order": {"agree": 2, "disagree": 0, "too_close_to_tell": 1}, "mean_difference": -0.02, "mean_absolute_difference_as_percent_of_the_mean_size": 9.1, "mean_absolute_difference_in_changes_between_members_as_percent_of_their_mean_size": 20.0}}}]}